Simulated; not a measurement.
{"property": "nucleation of a metal on a surface: a small cluster, flat against heaped", "metal": "Zn", "atoms": 3, "substrate": "TiN(111), with a full layer of F in the places of the next N", "series": ["Zn clusters on TiN(111), with a full layer of F in the places of the next N, by the number of atoms", "Clusters of 3 atoms on TiN(111), with a full layer of F in the places of the next N, by the metal", "Clusters of 3 Zn atoms, by the substrate"], "slab": "The slab was cut from the bulk crystal, with 7 atomic layers, of which 4 are Ti. The lowest 3 are held at the bulk's places. A held layer of O covers its back. Its cell has 108 atoms. The full, ordered layer is an idealised ending.", "method": "Plane-wave PAW DFT, with a dipole correction, a 3×3 k-mesh and 0.15 eV of Gaussian smearing, from which the energies are extrapolated to none. r²SCAN+rVV10 (cutoff 570 eV) chose the structures. RPBE (510 eV) and PBEsol (510 eV) relaxed those again wherever they give a value, with no wider search. All are on r²SCAN+rVV10's lattice. In the DFT code each final energy had a search for lower electronic states with collinear spins, which doesn't try every magnetic order. There is no spin–orbit, zero-point or thermal term, and no vibrations were calculated. The free atom is in each method's lowest state, which needn't be the real atom's.", "search": "The learned potentials PET-MAD-S v1.6.0 and PET-OMat-S v1.0.0 (with D3) and a third one relaxed 370 random, grown and altered starts, and any that split or came within 4.3 Å of its periodic image was dropped. r²SCAN+rVV10 at 450 eV on a 2×2 k-mesh shifted off Γ began to relax 10 of their low structures, and went on with 6, of which 3 had the full settings. A potential also chose some of the relaxations' steps, but every structure here ends on DFT's own forces (at most 0.06 eV/Å, or 0.08 in the other relaxed methods).", "definitions": "A cluster is heaped if an atom sits on top of others, or stands over 1.2 Å above one and clearly further from the slab, so an upright one counts. Any other is called flat, and can be tilted, puckered or even three-dimensional. Either may be a saddle. One under which a bond of the slab has parted counts apart, as reacted. Reactions, alloying and defects weren't searched for. But for their difference, the energies are of the lower of flat and heaped, and a positive binding is a gain.", "known_errors": "This method missed our own marks against measurements. In r²SCAN+rVV10, dimers' binding on metals had a median error of 47% (0.09 eV; always guessing the measured median gives 34%), too strong in 6 of 14, with the right sign in 10 of 11 changes over 0.1 eV. Lone atoms' binding, nearly all on metals, had a median error of 26% (0.53 eV; always guessing the measured median gives 15%), too strong in 21 of 26, with the right sign in 48 of 62 changes over 0.1 eV. Whether the flat cluster of six is the lower gave the observed wetting in 50 of 59 pairs, and wrongly said 'wets' in 9 and 'does not wet' in 0, while guessing that metals alone are wetted gets 50. No nitride, silica or passivated face was among these. A search of twice the effort from another seed, on 25 random pairs of this sort, ended over 0.1 eV lower for 8 of 129 structures and as much higher for 1 (by at most 1.2 eV, or 11% of that one's binding against free atoms). It found 6 forms that the first hadn't, and missed 3. With a denser mesh (and a metal one layer thicker) or a wider sheet, the binding per atom of 12 clusters of four against free atoms moved by at most 0.09 eV (2%). Heaped less flat moved by at most 0.11 eV (10% of its mean size), but for one case whose new search missed the lowest heap, by 2.0 eV.", "energies_eV": {"binding per atom, against lone adatoms": {"r²SCAN+rVV10": 0.18, "RPBE": 0.01, "PBEsol": 0.19}, "binding of the last atom, against a lone adatom": {"r²SCAN+rVV10": 0.43, "RPBE": 0.05, "PBEsol": 0.44}, "energy per atom over the bulk metal": {"r²SCAN+rVV10": 1.39, "RPBE": 0.7, "PBEsol": 1.37}, "binding per atom, against free atoms": {"r²SCAN+rVV10": 0.29, "RPBE": 0.04, "PBEsol": 0.21}}, "agreement_on_the_sign": {"binding per atom, against lone adatoms": "too close to tell, as a value is within 0.04 eV of zero"}, "forms_not_found": {"heaped": "Of the heaped structures that r²SCAN+rVV10 followed, 1 became flat."}, "structures_in_r²SCAN+rVV10": {"surface_cell_ang": [[10.35, 0.0], [-5.17, 8.96]], "flat": {"shape": "planar", "raised_atoms": 0, "distances_between_neighbours_ang": [2.69, 2.69, 2.69], "each_atom's_nearest_in_the_slab_ang": ["F 3.24", "F 3.24", "F 3.25"], "heights_over_the_clean_slab's_highest_atom_but_H_ang": [2.86, 2.86, 2.86], "largest_move_of_a_slab_atom_but_H_ang": 0.02, "bader_charge_e": 0.1, "atoms'_Hirshfeld_moments_muB": [0.0, 0.0, 0.0], "moment_of_the_cell_muB": 0.0, "work_function_eV": 4.4, "binding_within_the_cluster_lifted_off_and_frozen_eV": 0.47, "binding_of_that_frozen_cluster_to_the_slab_eV": 0.4, "distance_to_its_periodic_image_ang": 8.1, "atoms_from_its_middle_ang": ["Zn -0.78 1.35 0.00", "Zn 1.56 0.00 0.00", "Zn -0.78 -1.35 0.00"], "nearest_slab_atoms_ang": ["F 0.00 0.01 -2.85", "F 2.58 1.50 -2.85", "F -2.59 -1.48 -2.85", "F 0.01 -2.98 -2.86", "F 0.01 2.99 -2.86", "F -2.59 1.50 -2.88", "F 2.59 -1.49 -2.88"]}}, "lone_adatom": {"binding_against_the_free_atom_eV": {"r²SCAN+rVV10": 0.11, "RPBE": 0.02, "PBEsol": 0.02}, "in_r²SCAN+rVV10": {"each_atom's_nearest_in_the_slab_ang": ["F 3.38"], "heights_over_the_clean_slab's_highest_atom_but_H_ang": [2.92], "largest_move_of_a_slab_atom_but_H_ang": 0.04, "bader_charge_e": 0.04, "atoms'_Hirshfeld_moments_muB": [0.0], "moment_of_the_cell_muB": 0.0, "work_function_eV": 4.33}}, "free_atom's_unpaired_electrons": {"r²SCAN+rVV10": 0.0, "RPBE": 0.0, "PBEsol": 0.0}, "bulk_metal_cohesive_energy_eV": {"r²SCAN+rVV10": 1.69, "RPBE": 0.74, "PBEsol": 1.58}, "clean_slab_in_r²SCAN+rVV10": {"work_function_eV": 4.28}, "other_runs": "Those of the lone adatom, the clean slab and the other references are in this pair's record of two atoms, and each smaller cluster's in its own.", "run_times": ["relaxations with a learned potential, and not DFT, 3 runs (111 atoms): 1 to 16 s each on one shared H100.", "search for a cluster's structures on the learned potential PET-MAD-S v1.6.0 (111 atoms): 431 s on 8 vCPUs (AMD EPYC).", "search for a cluster's structures on the learned potential PET-OMat-S v1.0.0 (111 atoms): 244 s on 8 vCPUs (Intel Xeon).", "r²SCAN+rVV10 points of a first look at a cluster, in the DFT code, 4 runs (111 atoms): 11 to 12 s each on one H100.", "r²SCAN+rVV10 points of a first look at a cluster (first steps chosen on PET-MAD-S v1.6.0, corrected to them), in the DFT code, 3 runs (111 atoms): 19 to 21 s each on one H100.", "r²SCAN+rVV10 points of a first look at a cluster (first steps chosen on PET-OMat-S v1.0.0, corrected to them), in the DFT code, 3 runs (111 atoms): 18 s each on one H100.", "r²SCAN+rVV10 points that relax a cluster (first steps chosen on PET-OMat-S v1.0.0, corrected to them), in the DFT code, 3 runs (111 atoms): 17 to 34 s each on one H100.", "r²SCAN+rVV10 points that relax a cluster, in the DFT code, 3 runs (111 atoms): 14 to 20 s each on one H100.", "r²SCAN+rVV10 points that relax a cluster, with the search for lower states, in the DFT code, 3 runs (111 atoms): 43 to 84 s each on one H100.", "RPBE points that relax a cluster, with the search for lower states, in the DFT code (111 atoms): 39 s on one H100.", "PBEsol points that relax a cluster, with the search for lower states, in the DFT code (111 atoms): 34 s on one H100.", "r²SCAN+rVV10 single points of a cluster lifted off its slab, with the search for lower states, in the DFT code (3 atoms): 9 s on one H100."]}